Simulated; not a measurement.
{"formula": "MoN", "space_group": "Pnma", "property": "phonon-limited electrical resistivity", "method": {"name": "An attempt at harmonic phonons and their coupling to the electrons by linear response in r²SCAN, without spin–orbit coupling", "program": "dft", "known_error": "In our tests, several metals that have been made had an imaginary phonon in PBEsol, and of the 48 that didn't, three had one in r²SCAN."}, "notes": ["The remaining notes are on the crystal's structure and ground state.", "A measured crystal that otherwise matches it is reported with a distortion to a lower symmetry, which the calculated one lacks."], "values": {"resistivity_300K_microohm_cm": null}, "structure": {"cell": {"a": 5.617, "b": 2.854, "c": 5.018}, "sites": [["Mo", "4c", 0.0022, 0.25, 0.2221], ["N", "4c", 0.2333, 0.25, 0.582]], "relaxed_in": "r²SCAN", "starting_structure": "a guess, made by putting other elements into a known structure and scaling its cell"}, "ground_state": {"method": "r²SCAN", "program": "dft", "energy_above_hull_meV_per_atom": 30, "magnetic_order": "none"}, "notes_on_the_results": {"notes": ["No value is given. In r²SCAN it has an imaginary harmonic phonon, of 14.4i meV at q = (0, 0.5, 0.5) in the reciprocal axes of the cell that is given. The crystal may distort, or be held by its atoms' own motion, or the functional may be wrong. Over the two modes of that frequency, Mo has 75% of the atoms' mean square displacement and N 25%. That displacement is 75% along b and 25% along a. Of the mean square motion between Mo and its nearest neighbours (N), 9% is along the bonds and the rest across them."]}, "run_times": {"this_property": ["r²SCAN single point, 2 runs (8 atoms): 5 s (108 k-points) and 13 s (1,008 k-points) on 4 vCPUs (AMD EPYC).", "r²SCAN relaxation (8 atoms, 480 k-points, 6 steps): 7 s on 16 vCPUs (AMD EPYC).", "r²SCAN DFPT electron–phonon coupling with its ground state, Boltzmann resistivity and Eliashberg equations, stopped early after an imaginary phonon (8 atoms, 432 k-points, 16-point q-mesh): 61 s on 60 vCPUs (AMD EPYC).", "Together these used 64 vCPU-minutes."]}}